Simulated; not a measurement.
{"formula": "Sr3TlBi2", "space_group": "Immm", "property": "Bader charges", "method": {"name": "r²SCAN+rVV10, with Bader's analysis of the density", "program": "our DFT code", "known_error": "In our tests on over 100 crystals, our DFT code's and VASP's mean charges of an element differed by 0.01 e in the median, and by about 0.3 e at most, in perchlorates, where our DFT code's match a calculation with all the electrons."}, "notes": ["A Bader charge is not an oxidation state: in a salt it's usually smaller, and in an alloy it also counts how the atoms share the space.", "Our own script averages the atoms' charges, and gives any maximum of the density on a bond between two like atoms of a non-metal or metalloid to those atoms.", "Electrons between the atoms, as in an electride, count as an atom's unless the density has a maximum there.", "The values leave out spin–orbit coupling."], "structure": {"cell": {"a": 4.664, "b": 5.082, "c": 18.181}, "sites": [["Sr", "2a", 0, 0, 0], ["Sr", "4j", 0.5, 0, 0.3265], ["Tl", "2c", 0.5, 0.5, 0], ["Bi", "4j", 0.5, 0, 0.1394]], "relaxed_in": "r²SCAN+rVV10", "starting_structure": "a guess, made by putting other elements into another crystal's structure, and relaxing or resizing it with learned potentials"}, "values": {"mean_charges_e": {"Sr": 1.36, "Tl": -0.6, "Bi": -1.75}, "mean_basin_volumes_Å3": {"Sr": 22.2, "Tl": 39.5, "Bi": 54.8}}, "ground_state": {"method": "r²SCAN+rVV10", "program": "our DFT code", "energy_above_hull_meV_per_atom": 2, "magnetic_order": "none"}, "notes_on_the_results": {"notes": ["The remaining notes are on the crystal's structure and ground state.", "Spin–orbit coupling takes the ground state's density of states at the Fermi level from 0.13 to 0.25 per eV per atom."]}, "run_times": {"this_property": ["Our DFT code, r²SCAN+rVV10 single point with Bader charges (6 atoms, 392 k-points): 34 s on 4 vCPUs (Intel Xeon)."]}}